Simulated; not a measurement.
{"series": "Pairs of N on a site of O with a defect on a site of Al in rhombohedral LaAlO3, at the charge +4", "what_changes": "the partner", "about": "These values are gathered from the members' own records, and the series may have further members that aren't given here. A pair of members is compared in the methods that have both. The methods disagree on it if two put it in opposite orders, each by more than any stated margin, and it's otherwise too close to tell if one is within that margin. Signs are counted likewise. A percentage is null where the mean size is within the margin. Agreement between methods doesn't show that they're right.", "quantities": [{"quantity": "the relaxation volume with the Fermi level tied to the conduction band's edge, in Å³", "methods_and_checks": ["Plane-wave PAW DFT, from supercells' stresses, with each method on its own lattice. Against measurements, and as a share of their mean size, HSE06 missed the volumes of 12 dopants in Si, Ge, GaAs and diamond by 20% on average, the pressure shifts of 16 levels in Si, Ge, GaAs and InP by 19%, and the traceless dipoles of 6 defects in Si and diamond by 26%, with every clear sign right. Most of those levels' shifts are largely the band's own. No other host was checked, and so no oxide or nitride."], "members": [{"member": "Mg on a site of Al", "HSE06": 16.3, "DD-r²SCAN": 16.3, "r²SCAN": 16.8}, {"member": "Si on a site of Al", "HSE06": 9.4, "DD-r²SCAN": 9.5, "r²SCAN": 11.4}], "agreement": {"margin": 0.7, "all methods": {"on_each_member's_sign": {"agree": 2, "disagree": 0}, "on_each_pair's_order": {"agree": 1, "disagree": 0}}, "DD-r²SCAN against HSE06": {"on_each_member's_sign": {"agree": 2, "disagree": 0}, "on_each_pair's_order": {"agree": 1, "disagree": 0}, "mean_difference": 0.05, "mean_absolute_difference_as_percent_of_the_mean_size": 0.4, "mean_absolute_difference_in_changes_between_members_as_percent_of_their_mean_size": 1.4}, "r²SCAN against HSE06": {"on_each_member's_sign": {"agree": 2, "disagree": 0}, "on_each_pair's_order": {"agree": 1, "disagree": 0}, "mean_difference": 1.25, "mean_absolute_difference_as_percent_of_the_mean_size": 9.7, "mean_absolute_difference_in_changes_between_members_as_percent_of_their_mean_size": 21.7}}}]}